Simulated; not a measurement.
{"formula": "Ra4Pd", "space_group": "P2/m", "property": "orbital make-up of the electronic states", "method": {"name": "r²SCAN+rVV10, with Löwdin's projections of the states", "program": "our DFT code", "known_error": "In our tests on 61 crystals, our DFT code and VASP agreed within 0.05 eV on a centre and 1 point on a share nine times in ten, but another choice of orbitals often changes a share by 10 to 60% of itself, and typically moves a centre by 0.1 eV, or by 0.3 for an early metal's d and 0.7 for a metal's p."}, "notes": ["Our DFT code projects the states on free atoms' orbitals, made orthogonal by Löwdin's method, and our own script averages over energy, so counts and shares are approximate.", "A shell's centre is the mean energy of the middle 80% of its filled states, over all its element's atoms, and its marks are the means around their 10% and 90% points. Its count includes its share of the bonds, so a formally empty shell has one too.", "Energies are from the Fermi level, and states are counted down to −12 eV. A shell may have gaps between its marks, so its centre is a mean and needn't be a level. Weight in a distant band can pull a mark far out, and the centre too.", "Densities of states are of both spins, and are converged to about 5%, except beside narrow peaks and in dips. Those at the Fermi level are averaged over about 0.1 eV, so beside a steep edge they take in its tail.", "The rest of the states lies in shells that aren't named, such as most elements' outer s, or in no orbital, as between the atoms. Most metals' empty p shells aren't projected on, so their neighbours' counts and shares take in part of that weight.", "The empty d shell of Ra is projected on for the shares, and not for the counts.", "The d shell of Ra is wide enough to take in part of the neighbours' states, so its weight at the Fermi level can be too high.", "The values leave out spin–orbit coupling.", "The remaining notes are on the crystal's structure and ground state.", "Nearly all the compounds of Ra from which the hull is built are copies of like elements' compounds, so a missing competing phase is likelier than usual."], "values": {"filled_shells": {"Pd 4d": {"electrons_per_atom": 9.7, "centre_eV": -3.04, "lower_mark_eV": -3.2, "upper_mark_eV": -2.9}}, "states_at_the_fermi_level_per_eV_per_atom": 0.57, "mean_states_per_eV_per_atom_in_ranges_from_the_fermi_level": {"−1.5 to 0 eV": 0.72, "−0.3 to 0 eV": 0.47, "0 to 0.3 eV": 0.9, "0 to 1.5 eV": 1.62}, "shares_at_the_fermi_level_percent": {"Ra 6d": 83, "Pd 4d": 2, "the rest": 16}, "states_at_the_fermi_level_per_eV_per_atom_of_its_element": {"Ra 6d": 0.59, "Pd 4d": 0.044}}, "structure": {"cell": {"a": 7.706, "b": 4.757, "c": 7.897, "beta": 91.91}, "sites": [["Ra", "2m", 0.2563, 0, 0.6919], ["Ra", "2n", 0.2245, 0.5, 0.1781], ["Pd", "1a", 0, 0, 0]], "relaxed_in": "r²SCAN+rVV10", "starting_structure": "a guess, made by putting other elements into another crystal's structure, with its cell estimated from like compounds, by learned potentials and a fit to DFT's volumes"}, "ground_state": {"method": "r²SCAN+rVV10", "program": "our DFT code", "energy_above_hull_meV_per_atom": 0, "magnetic_order": "none"}, "notes_on_the_results": {"notes": ["Within 1.5 eV of the Fermi level the density of states, per eV and atom and averaged over about 0.1 eV, is highest (2.45) at +1.20 eV. Within 1.5 eV of the Fermi level it is lowest (0.35) at the lower end of that range."]}, "run_times": {"this_property": ["Our DFT code, r²SCAN+rVV10 single point with density of states, 2 runs (5 atoms, 200 k-points, 1,134-point k-mesh for the density of states): 77 to 90 s each on 16 vCPUs (Intel Xeon).", "Of these, the runs added for the analysis of the shells (methods run: r²SCAN+rVV10) used 24 vCPU-minutes.", "Of these, the runs added for the analysis of the Fermi level (methods run: r²SCAN+rVV10) used 21 vCPU-minutes.", "A calculation may also rest on runs that weren't added for it."]}}